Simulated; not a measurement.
{"formula": "BaPd12B6", "space_group": "R-3m", "property": "orbital make-up of the electronic states", "method": {"name": "r²SCAN, with Löwdin's projections of the states", "program": "our DFT code", "known_error": "In our tests on 61 crystals, our DFT code and VASP agreed within 0.05 eV on a centre and 1 point on a share nine times in ten, but another choice of orbitals often changes a share by 10 to 60% of itself, and typically moves a centre by 0.1 eV, or by 0.3 for an early metal's d and 0.7 for a metal's p."}, "notes": ["Our DFT code projects the states on free atoms' orbitals, made orthogonal by Löwdin's method, and our own script averages over energy, so counts and shares are approximate.", "A shell's centre is the mean energy of the middle 80% of its filled states, over all its element's atoms, and its marks are the means around their 10% and 90% points. Its count includes its share of the bonds, so a formally empty shell has one too.", "Energies are from the Fermi level, and states are counted down to −12 eV, or −17 for Ba 5p and B 2p. A shell may have gaps between its marks, so its centre is a mean and needn't be a level. Weight in a distant band can pull a mark far out, and the centre too.", "Densities of states are of both spins, and are converged to about 5%, except beside narrow peaks and in dips. Those at the Fermi level are averaged over about 0.1 eV, so beside a steep edge they take in its tail.", "The rest of the states lies in shells that aren't named, such as most elements' outer s, or in no orbital, as between the atoms. Most metals' empty p shells aren't projected on, so their neighbours' counts and shares take in part of that weight.", "The empty d shell of Ba is projected on for the shares, and not for the counts.", "The d shell of Ba is wide enough to take in part of the neighbours' states, so its weight at the Fermi level can be too high.", "These states are calculated without spin–orbit coupling, which would split Ba 5p."], "values": {"filled_shells": {"Ba 5p": {"electrons_per_atom": 6.0, "centre_eV": -13.55, "lower_mark_eV": -13.6, "upper_mark_eV": -12.9}, "Pd 4d": {"electrons_per_atom": 9.2, "centre_eV": -3.65, "lower_mark_eV": -6.1, "upper_mark_eV": -1.6}, "B 2p": {"electrons_per_atom": 2.3, "centre_eV": -4.44, "lower_mark_eV": -6.6, "upper_mark_eV": -0.9}}, "states_at_the_fermi_level_per_eV_per_atom": 0.34, "mean_states_per_eV_per_atom_in_ranges_from_the_fermi_level": {"−1.5 to 0 eV": 0.45, "−0.3 to 0 eV": 0.31, "0 to 0.3 eV": 0.39, "0 to 1.5 eV": 0.34}, "shares_at_the_fermi_level_percent": {"Pd 4d": 44, "B 2p": 36, "Ba 5d": 3, "the rest": 16}, "states_at_the_fermi_level_per_eV_per_atom_of_its_element": {"Ba 5d": 0.2, "Pd 4d": 0.24, "B 2p": 0.39}}, "structure": {"cell": {"a": 10.603, "c": 8.108}, "sites": [["Ba", "3a", 0, 0, 0], ["Pd", "18g", 0.3708, 0, 0.5], ["Pd", "18h", 0.0921, 0.9079, 0.3704], ["B", "18h", 0.134, 0.866, 0.6374]], "relaxed_in": "r²SCAN", "starting_structure": "a guess, made by putting other elements into another crystal's structure, and relaxing or resizing it with learned potentials"}, "ground_state": {"method": "r²SCAN", "program": "our DFT code", "energy_above_hull_meV_per_atom": 64, "magnetic_order": "none"}, "notes_on_the_results": {"notes": ["Within 1.5 eV of the Fermi level the density of states, per eV and atom and averaged over about 0.1 eV, is highest (0.95) at the lower end of that range. Within 1.5 eV of the Fermi level it is lowest (0.22) at +0.45 eV."]}, "run_times": {"this_property": ["Our DFT code, r²SCAN single point with density of states, 2 runs (19 atoms, 6×6×6 k-mesh, 11×11×11 k-mesh for the density of states): 60 to 66 s each on 16 vCPUs (Intel Xeon).", "Of these, the runs added for the analysis of the shells (methods run: r²SCAN) used 16 vCPU-minutes.", "Of these, the runs added for the analysis of the Fermi level (methods run: r²SCAN) used 18 vCPU-minutes.", "A calculation may also rest on runs that weren't added for it."]}}